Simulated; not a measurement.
{"formula": "RaAtF", "space_group": "P4/nmm", "property": "relaxed structure and formation energy", "method": {"name": "r²SCAN+rVV10", "program": "our DFT code", "known_error": "On compounds with a large volume per atom in our tests, it missed measured formation enthalpies by 0.06 eV per atom and volumes by 1.7% on average."}, "notes": ["A learned potential took the relaxation's first steps, and DFT finished it. No distortion of lower symmetry was looked for, except any that an order of spins or orbitals brings, so the crystal may be unstable against one.", "The values with spin–orbit coupling rest on a further run, with no atom moved. All the others leave it out. In our tests on six compounds, our DFT code and VASP differed by 0.01 eV per atom on average in the coupling's effect on the formation energy.", "The hull is built from a list of measured and predicted phases of these elements, in the same method. Most of those were relaxed by a learned potential and then loosely by DFT, which in a few left the potential's cell as it was.", "The formation energy is relative to bcc Ra, solid At₂ (a calculated form, as the solid has never been made) and F₂ molecules.", "Our list of phases has no other structure of this formula, so none was compared.", "Nearly all the compounds of At and Ra from which the hull is built are copies of like elements' compounds, so a missing competing phase is likelier than usual.", "Spin–orbit coupling, left out unless a result names it, is strong in At. In our r²SCAN tests it raised four astatides' formation energies by 0.2 eV per At atom, lowered KAtF₄'s by as much, and narrowed the astatides' gaps by up to 0.9 eV.", "The gap in r²SCAN+rVV10 is typically 20 to 30% too narrow, by our tests.", "With spin–orbit coupling a gap in r²SCAN+rVV10 is usually too narrow, so it needn't be nearer the real one than the gap without."], "values": {"formation_energy_eV_per_atom": -3.029, "energy_above_hull_meV_per_atom": 0, "band_gap_eV": 3.87, "gap_is_direct": true, "least_direct_gap_eV": 3.87, "density_g_per_cm3": 7.86, "volume_Å3_per_atom": 32.06, "magnetic_order": "none", "formation_energy_with_spin_orbit_eV_per_atom": -2.954, "band_gap_with_spin_orbit_eV": 2.98, "least_direct_gap_with_spin_orbit_eV": 2.98, "dimensions_of_bonding": 3, "is_polar": false, "nearest_neighbours_Å": {"Ra–F": 2.77, "At–F": 3.74}, "neighbours": {"Ra": "4 F at 2.77 Å and 5 At (4 at 3.75 and 1 at 4.00 Å) [1 more At at 4.17 Å]", "At": "4 F at 3.74 Å and 5 Ra (4 at 3.75 and 1 at 4.00 Å)", "F": "4 Ra at 2.77 Å"}, "lowest_mixture_of_other_formulas": [{"formula": "Ra7At2F12", "space_group": "P-6", "share_of_atoms": 0.583, "formation_energy_eV_per_atom": -3.785, "structure_is_by_analogy": true}, {"formula": "RaAt2", "space_group": "P-62m", "share_of_atoms": 0.417, "formation_energy_eV_per_atom": -1.79, "structure_is_by_analogy": true}], "energy_above_that_mixture_meV_per_atom": -75}, "structure": {"origin_choice": 2, "cell": {"a": 4.852, "c": 8.17}, "sites": [["Ra", "2c", 0.25, 0.25, 0.1632], ["At", "2c", 0.25, 0.25, 0.6523], ["F", "2a", 0.75, 0.25, 0]], "relaxed_in": "r²SCAN+rVV10", "before_relaxation": {"source": "a guess, made by putting other elements into another crystal's structure, with its cell estimated from like compounds, by learned potentials and a fit to DFT's volumes", "space_group": "P4/nmm", "origin_choice": 2, "cell": {"a": 4.975, "c": 8.498}, "sites": [["Ra", "2c", 0.25, 0.25, 0.1585], ["At", "2c", 0.25, 0.25, 0.6504], ["F", "2a", 0.75, 0.25, 0]]}}, "notes_on_the_results": {"notes": ["Through its 4 F, Ra shares a face with 1 At, edges with 4 Ra and 4 At, and corners with 4 Ra (Ra–F–Ra 122°) and 4 At. Through its 4 F, At shares a face with 1 Ra, edges with 4 Ra and 4 At, and corners with 4 Ra and 4 At (At–F–At 81°).", "The relaxed crystal is itself among the listed phases, one built by analogy with a form of BaIF.", "Astatine and radium have no stable isotopes, so this crystal is radioactive.", "No moments survive from a start with parallel spins.", "The band gap is direct, at Γ."]}, "run_times": {"relaxation_and_ground_state": ["The learned potential PET-MAD, first guess at the structure, which DFT may not use (6 atoms): 9 s on 4 vCPUs (AMD EPYC).", "Our DFT code, r²SCAN+rVV10 single point, 3 runs (6 atoms): from 8 s (36 k-points) to 33 s (75 k-points, spin-polarised) on 4 vCPUs, summing to 65 s.", "Our DFT code, r²SCAN+rVV10 relaxation (6 atoms, 75 k-points, 26 steps): 2.3 min on 4 vCPUs (AMD EPYC).", "Our DFT code, r²SCAN+rVV10 single point with band energies, 2 runs (6 atoms, 75 k-points): 18 s (bands at 3 k-points) and 26 s (bands at 58 k-points) on 4 vCPUs (Intel Xeon).", "Our DFT code, r²SCAN+rVV10+SOC single point with band energies (6 atoms, 36 k-points, bands at 9 k-points): 35 s on 4 vCPUs (AMD EPYC).", "Our DFT code, r²SCAN+rVV10+SOC single point with band energies (6 atoms, 36 k-points, with a search for the band edges over many further k-points): 2.1 min on 16 vCPUs (Intel Xeon).", "Together these used 53 vCPU-minutes."]}}